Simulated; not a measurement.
{"formula": "Sr2Sn3O8", "space_group": "C2/m", "property": "phonon spectrum", "method": {"name": "harmonic phonons by finite displacements in r²SCAN", "program": "The DFT code for the forces and phonopy 4.13 for the interpolation, with our own scripts for the force constants and sums", "known_error": "In our tests of r²SCAN on insulators without moments, the highest optical frequency at Γ, without any longitudinal shift, was typically 1.3% from the measured one (91 crystals) and the entropy at 298 K 1.2% (62), with nine in ten within about 6 and 4%, but one soft polar mode was 30% too low."}, "notes": ["The force constants are from frozen waves at 6 distinct wavevectors, on a superlattice that is at least 10 Å across.", "The LO–TO splitting is from Born charges and ε∞ found by perturbation theory with r²SCAN.", "The optical frequencies at Γ are without the shift of the longitudinal modes.", "The sums over the modes are given whether or not the crystal survives to each temperature, and leave out anharmonicity and thermal expansion.", "An instability between the calculated wavevectors could be missed, as could a weak one to a uniform strain.", "The Debye temperature is that of a Debye spectrum with the same mean frequency, and can lie far from the usual one, which rests on the sound waves.", "The dispersion's lines are in the reciprocal axes of the conventional cell, and run from Γ up to the wave that doubles the primitive cell. A point with * is interpolated, which is least sure for the lowest branches, and can make a real mode imaginary. At ζ = 0 the longitudinal modes have their shift for that direction.", "Wavevectors q are in the reciprocal axes of the conventional cell.", "The values leave out spin–orbit coupling.", "The remaining notes are on the crystal's structure and ground state.", "The gap in r²SCAN is typically 20 to 30% too narrow, by our tests."], "values": {"has_imaginary_modes": false, "highest_frequency_cm-1": 643, "optical_frequencies_at_gamma_cm-1": [112, 124, 137, 141, 144, 145, 154, 175, 190, 191, 225, 247, 266, 281, 290, 299, 330, 342, 357, 365, 368, 415, 444, 457, 477, 483, 494, 517, 526, 543, 544, 546, 571, 601, 614, 619], "highest_longitudinal_frequency_at_gamma_cm-1": 643, "frequencies_at_zone_boundary_cm-1": {"q = (1, 0, 0)": [54, 62, 102, 112, 117, 124, 133, 146, 148, 157, 172, 189, 197, 223, 233, 263, 278, 296, 298, 329, 335, 364, 369, 370, 406, 441, 460, 482, 493, 504, 534, 534, 542, 554, 575, 578, 616, 625, 637], "q = (1/2, 1/2, 1/2)": [63, 94, 95, 114, 118, 125, 132, 140, 144, 166, 174, 192, 204, 224, 247, 247, 271, 274, 310, 324, 326, 360, 369, 397, 448, 456, 462, 487, 504, 509, 511, 528, 555, 556, 573, 583, 610, 614, 630], "q = (1/2, 1/2, 0)": [67, 75, 84, 112, 120, 132, 140, 148, 150, 158, 180, 182, 189, 210, 243, 255, 271, 280, 319, 333, 343, 359, 366, 399, 425, 461, 473, 488, 501, 506, 522, 535, 541, 572, 579, 592, 597, 612, 626], "q = (1, 0, 1/2)": [76, 86, 87, 99, 116, 120, 126, 141, 150, 150, 155, 195, 208, 226, 238, 239, 282, 298, 301, 320, 341, 355, 360, 390, 419, 460, 461, 478, 505, 506, 515, 524, 544, 549, 580, 584, 596, 630, 638], "q = (0, 0, 1/2)": [91, 91, 97, 101, 107, 120, 123, 146, 154, 159, 160, 192, 207, 223, 239, 249, 277, 297, 299, 320, 332, 355, 361, 384, 419, 453, 461, 508, 511, 514, 517, 536, 541, 570, 577, 579, 594, 623, 628]}, "dispersion_cm-1": {"(ζ, 0, 0)": {"ζ = 0": [0, 0, 0, 112, 123, 138, 141, 144, 145, 155, 190, 191, 220, 225, 247, 266, 281, 290, 300, 330, 345, 357, 367, 368, 415, 444, 457, 477, 494, 497, 526, 543, 544, 546, 571, 582, 614, 619, 642], "ζ = 1/2*": [33, 41, 76, 115, 122, 124, 133, 145, 152, 154, 177, 198, 207, 224, 239, 265, 279, 294, 298, 329, 339, 363, 366, 369, 410, 442, 458, 479, 493, 501, 529, 541, 542, 551, 573, 580, 616, 621, 640], "ζ = 1": [54, 62, 102, 112, 117, 124, 133, 146, 148, 157, 172, 189, 197, 223, 233, 263, 278, 296, 298, 329, 335, 364, 369, 370, 406, 441, 460, 482, 493, 504, 534, 534, 542, 554, 575, 578, 616, 625, 637]}, "(0, ζ, 0)": {"ζ = 0": [0, 0, 0, 112, 124, 137, 141, 144, 145, 155, 175, 191, 196, 225, 247, 266, 281, 299, 299, 330, 342, 357, 365, 415, 428, 444, 477, 483, 494, 507, 517, 543, 544, 546, 568, 601, 614, 619, 621], "ζ = 1/2*": [63, 74, 93, 112, 115, 124, 143, 149, 149, 171, 172, 182, 191, 210, 243, 255, 271, 279, 319, 334, 341, 359, 366, 399, 428, 461, 480, 481, 497, 512, 519, 538, 539, 567, 585, 592, 596, 612, 627], "ζ = 1": [54, 62, 102, 112, 117, 124, 133, 146, 148, 157, 172, 189, 197, 223, 233, 263, 278, 296, 298, 329, 335, 364, 369, 370, 406, 441, 460, 482, 493, 504, 534, 534, 542, 554, 575, 578, 616, 625, 637]}, "(0, 0, ζ)": {"ζ = 0": [0, 0, 0, 112, 123, 139, 141, 145, 148, 155, 180, 190, 191, 225, 247, 271, 281, 290, 309, 330, 347, 357, 368, 395, 415, 444, 457, 477, 494, 517, 526, 531, 543, 546, 571, 601, 614, 619, 640], "ζ = 1/4*": [51, 51, 89, 114, 117, 128, 136, 137, 137, 159, 175, 176, 210, 232, 245, 250, 284, 291, 306, 323, 338, 362, 364, 385, 430, 436, 457, 491, 504, 513, 528, 531, 536, 557, 575, 590, 611, 621, 633], "ζ = 1/2": [91, 91, 97, 101, 107, 120, 123, 146, 154, 159, 160, 192, 207, 223, 239, 249, 277, 297, 299, 320, 332, 355, 361, 384, 419, 453, 461, 508, 511, 514, 517, 536, 541, 570, 577, 579, 594, 623, 628]}}, "density_of_states": {"bin_width_cm-1": 40, "percent_of_modes": [0, 4, 9, 12, 6, 6, 6, 5, 8, 4, 3, 5, 9, 8, 7, 7, 0]}, "mean_frequency_cm-1": 336, "mean_frequency_by_element_cm-1": {"Sr": 146, "Sn": 208, "O": 431}, "debye_temperature_of_the_mean_frequency_K": 644, "widest_gap_cm-1": 0, "zero_point_energy_meV_per_atom": 62.5, "vibrational_free_energy_meV_per_atom": {"50 K": 62, "100 K": 61, "200 K": 51, "298 K": 33, "600 K": -57, "1000 K": -232}, "vibrational_entropy_J_per_K_mol_atoms": {"50 K": 1.4, "100 K": 5.3, "200 K": 13.5, "298 K": 20.5, "600 K": 35.8, "1000 K": 48.0}, "isochoric_heat_capacity_J_per_K_mol_atoms": {"50 K": 3.2, "100 K": 8.3, "200 K": 15.7, "298 K": 19.6, "600 K": 23.3, "1000 K": 24.3}, "isochoric_specific_heat_at_298_K_J_per_g_K": 0.386, "mean_on_site_force_constant_N_per_m": {"Sr": 129, "Sn": 419, "O": 195}, "rms_displacement_along_one_axis_at_298_K_Å": {"Sr": 0.079, "Sn": 0.066, "O": 0.083}, "rms_displacement_along_one_axis_at_0_K_Å": {"Sr": 0.039, "Sn": 0.031, "O": 0.055}, "rms_displacement_by_axis_at_298_K_Å": {"Sr": {"a": 0.075, "b": 0.079, "c": 0.084}, "Sn": {"a": 0.072, "b": 0.063, "c": 0.062}, "O": {"a": 0.084, "b": 0.081, "c": 0.082}}}, "structure": {"cell": {"a": 11.925, "b": 6.432, "c": 5.405, "beta": 110.43}, "sites": [["Sr", "4i", 0.2804, 0, 0.8384], ["Sn", "2a", 0, 0, 0], ["Sn", "4h", 0, 0.2609, 0.5], ["O", "4i", 0.0965, 0, 0.4083], ["O", "4i", 0.3932, 0, 0.5375], ["O", "8j", 0.1012, 0.2183, 0.8915]], "relaxed_in": "r²SCAN", "starting_structure": "a guess, made by putting other elements into a structure that a learned potential had relaxed, and scaling its cell"}, "ground_state": {"method": "r²SCAN", "program": "dft", "energy_above_hull_meV_per_atom": 20, "magnetic_order": "none"}, "notes_on_the_results": {"notes": ["The zone's boundary is listed only where a wave doubles the cell. The softest mode there has 74% of its kinetic energy on Sn and 21% on O, and moves the atoms mostly along b.", "The spectrum has no gap wider than 6 cm⁻¹."]}, "run_times": {"this_property": ["r²SCAN single point, 27 runs (13 atoms, 96 k-points): 20 to 28 s each on 4 vCPUs (AMD EPYC), summing to 11 min.", "r²SCAN single point, 79 runs (26 atoms, 48 k-points): 11 to 25 s each on 16 vCPUs (AMD EPYC), summing to 20 min.", "r²SCAN DFPT permittivity and Born charges with their ground state (13 atoms, 48 k-points, further k-points of its own for the field's response): 14 s on 16 vCPUs (AMD EPYC).", "phonopy, phonon spectrum and thermal properties from given force constants (13 atoms): 5 s on 4 vCPUs (AMD EPYC).", "phonopy, phonon density of states from given force constants (13 atoms): 3 s on 4 vCPUs (AMD EPYC).", "phonopy, phonon dispersion from given force constants (13 atoms): 1 s on 4 vCPUs (AMD EPYC).", "Together these used 6.0 vCPU-hours."]}}